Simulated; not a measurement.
{"property": "wetting of a surface by a metal: the energies of its first pseudomorphic layers", "metal": "Ir", "substrate": "Pd(100)", "series": ["Whole layers on Pd(100), by the metal", "Whole layers of Ir, by the substrate"], "slab": "The slab was cut from the bulk crystal, and its lowest 2 atoms are held. Its cell has 9 atoms.", "method": "Plane-wave PAW DFT, with a dipole correction, a 17×17 k-mesh and 0.15 eV of Gaussian smearing, from which the energies are extrapolated to none. r²SCAN+rVV10 (cutoff 570 eV) chose the structures. PBEsol (420 eV), rev-vdW-DF2 (420 eV) and RPBE (420 eV) relaxed those again wherever they give a value, with no wider search. Each of these has its own lattice constant. In the DFT code each final energy had a search for lower electronic states with collinear spins, which doesn't try every magnetic order. There is no spin–orbit, zero-point or thermal term, and no vibrations were calculated. The free atom is in each method's lowest state, which needn't be the real atom's.", "search": "Each layer has one atom in the face's smallest cell. It was relaxed from each deep hollow of the best stack so far. Each method then relaxed the best again from a shifted start with no symmetry, while the other places may be saddles. The buried layer began as the first, with its atom and the substrate's top one swapped. The face's smallest cell allows nothing with a longer period, such as a slightly denser or looser layer, a dislocation, a ripple, or an alloy or antiferromagnetic order within a layer, any of which could lie lower. The clean face is unreconstructed too, which favours wetting where the real one reconstructs.", "definitions": "A layer's energy is the best stack's with it less the best without it, for each atom, over the unstrained bulk metal. If the first is negative, a whole layer is lower than large islands on this bare surface, so the metal wets it in equilibrium. If it's positive, this pseudomorphic layer alone doesn't wet.", "known_errors": "This method missed our own mark against measurements. In r²SCAN+rVV10 the first layer's sign gave the observed growth in 29 of 35 pairs, and wrongly said 'wets' in 1 and 'does not wet' in 5, while guessing that metals alone are wetted gets 29. Most of the latter misses are cobalt's. Real growth needn't be in equilibrium, and no nitride or carbide was among those pairs. On twelve of their own faces, metals' layers, which should be zero, were within 0.04 eV of it (about 1% of their cohesive energies). The smallest cell can hold a layer that isn't stable. Growing a stack layer by layer can miss a lower one. ", "doubts": ["Some of these results are doubtful; see the notes after them."], "layers'_energies_over_the_bulk_metal_eV": {"layer 1": {"r²SCAN+rVV10": 1.01, "PBEsol": 0.89, "rev-vdW-DF2": 0.89, "RPBE": 0.97}, "layer 2": {"r²SCAN+rVV10": -0.16, "PBEsol": -0.18, "rev-vdW-DF2": -0.16, "RPBE": -0.18}, "layer 3": {"r²SCAN+rVV10": 0.03, "PBEsol": 0.02, "rev-vdW-DF2": 0.02, "RPBE": 0.04}}, "agreement_on_the_sign": {"layer 1": "all 4 methods agree", "layer 2": "all 4 methods agree", "layer 3": "too close to tell, as a value is within 0.04 eV of zero"}, "first_layer's_change_of_the_surface_energy_J_per_m2": {"r²SCAN+rVV10": 2.14, "PBEsol": 1.9, "rev-vdW-DF2": 1.85, "RPBE": 1.97}, "first_layer's_binding_against_free_atoms_eV": {"r²SCAN+rVV10": 6.57, "PBEsol": 7.48, "rev-vdW-DF2": 6.82, "RPBE": 5.56}, "first_layer_buried_under_the_substrate's_top_layer_over_lying_on_it_eV": {"r²SCAN+rVV10": -0.59, "PBEsol": -0.6, "rev-vdW-DF2": -0.57, "RPBE": -0.61}, "free_atom's_unpaired_electrons": {"r²SCAN+rVV10": 3.0, "PBEsol": 3.0, "rev-vdW-DF2": 3.0, "RPBE": 3.0}, "bulk_metal_cohesive_energy_eV": {"r²SCAN+rVV10": 7.58, "PBEsol": 8.38, "rev-vdW-DF2": 7.71, "RPBE": 6.53}, "in_r²SCAN+rVV10": {"surface_cell_ang": [[2.751, 0.0], [0.0, 2.751]], "bulk_metal": "fcc, with a = 3.834 Å", "principal_strains_of_the_layers_percent": {"against its own fcc (100)": [1.5, 1.5]}, "clean_slab": {"work_function_eV": 5.13}, "with 1 layer": {"neighbours_beneath_from_the_first_layer_up": ["4 Pd at 2.67 Å, and straight above Pd at a depth of 3.79 Å"], "bader_charges_from_the_first_layer_up_e": [-0.04], "Hirshfeld_moments_from_the_first_layer_up_muB": [0.07], "top_layer's_d_band_centre_within_-10_to_8_eV_of_the_Fermi_level_eV": -1.84, "work_function_eV": 5.88, "atoms_ang": ["Pd 0.000 0.000 2.000", "Pd 1.376 1.376 3.945", "Pd 0.000 0.000 5.886", "Pd 1.376 1.376 7.839", "Pd 0.000 0.000 9.790", "Pd 1.376 1.376 11.738", "Pd 0.000 0.000 13.685", "Pd 1.376 1.376 15.648", "Pd 0.000 0.000 17.620", "Ir 1.376 1.376 19.443"]}, "with 2 layers": {"neighbours_beneath_from_the_first_layer_up": ["4 Pd at 2.75 Å, and straight above Pd at a depth of 3.92 Å", "4 Ir at 2.61 Å, and straight above Pd at a depth of 3.68 Å"], "bader_charges_from_the_first_layer_up_e": [0.06, -0.04], "Hirshfeld_moments_from_the_first_layer_up_muB": [0.08, 0.14], "top_layer's_d_band_centre_within_-10_to_8_eV_of_the_Fermi_level_eV": -2.22, "work_function_eV": 5.86, "atoms_ang": ["Pd 0.000 0.000 2.000", "Pd 1.376 1.376 3.945", "Pd 0.000 0.000 5.885", "Pd 1.375 1.375 7.839", "Pd 0.000 0.000 9.792", "Pd 1.375 1.375 11.739", "Pd 0.000 0.000 13.681", "Pd 1.375 1.375 15.640", "Pd 0.000 0.000 17.614", "Ir 1.375 1.375 19.562", "Ir 2.750 2.750 21.295"]}, "with 3 layers": {"neighbours_beneath_from_the_first_layer_up": ["4 Pd at 2.74 Å, and straight above Pd at a depth of 3.89 Å", "4 Ir at 2.69 Å, and straight above Pd at a depth of 3.78 Å", "4 Ir at 2.65 Å, and straight above Ir at a depth of 3.65 Å"], "bader_charges_from_the_first_layer_up_e": [-0.02, 0.12, -0.08], "Hirshfeld_moments_from_the_first_layer_up_muB": [0.01, -0.01, -0.03], "top_layer's_d_band_centre_within_-10_to_8_eV_of_the_Fermi_level_eV": -2.03, "work_function_eV": 5.56, "atoms_ang": ["Pd 0.000 0.000 2.000", "Pd 1.376 1.376 3.945", "Pd 0.000 0.000 5.885", "Pd 1.375 1.375 7.838", "Pd 0.000 0.000 9.791", "Pd 1.376 1.376 11.738", "Pd 0.000 0.000 13.683", "Pd 1.376 1.376 15.638", "Pd 0.001 0.001 17.605", "Ir 1.377 1.377 19.530", "Ir 2.752 2.752 21.386", "Ir 4.128 4.128 23.180"]}, "with the buried layer": {"top_atoms_ang": ["Pd 0.000 0.000 13.700", "Pd 1.376 1.376 15.664", "Ir 0.000 0.000 17.541", "Pd 1.376 1.376 19.392"]}}, "notes_on_the_results": {"doubts": ["The program questioned the state or energy of the stack of 1 in r²SCAN+rVV10 (unconfirmed_state), the stack of 1 in RPBE (unconfirmed_state), the stack of 2 in r²SCAN+rVV10 (unconfirmed_state), the stack of 3 in RPBE (unconfirmed_state), the buried layer in r²SCAN+rVV10 (unconfirmed_state) and the clean slab in RPBE (unconfirmed_state).", "The clean slab is magnetic in r²SCAN+rVV10 and RPBE, which may be an artefact, and the energies there include whatever of that magnetism the metal quenches."]}, "run_times": ["r²SCAN+rVV10 relaxation of a bulk metal in the DFT code, 2 runs (1 atoms): 9 to 12 s each on 8 vCPUs (AMD EPYC).", "r²SCAN+rVV10 relaxation of a clean slab (9 atoms): 262 s on 16 vCPUs (AMD EPYC).", "r²SCAN+rVV10 relaxation of whole layers, with the search for lower states, in the DFT code, 4 runs (10 to 12 atoms): 342 to 849 s each on 8 vCPUs (AMD EPYC).", "r²SCAN+rVV10 relaxation of whole layers from a shifted start, with no symmetry, in the DFT code, 8 runs (10 to 12 atoms): 141 to 352 s each on 8 vCPUs (AMD EPYC).", "PBEsol relaxation of a bulk metal in the DFT code, 2 runs (1 atoms): 7 to 8 s each on 8 vCPUs (AMD EPYC).", "PBEsol relaxation of a clean slab (9 atoms): 21 s on 16 vCPUs (AMD EPYC).", "PBEsol relaxation of whole layers, with the search for lower states, in the DFT code, 4 runs (10 to 12 atoms): 89 to 144 s each on 8 vCPUs (AMD EPYC).", "PBEsol relaxation of whole layers from a shifted start, with no symmetry, in the DFT code, 4 runs (10 to 12 atoms): 51 to 58 s each on 8 vCPUs (AMD EPYC).", "rev-vdW-DF2 relaxation of a bulk metal in the DFT code, 2 runs (1 atoms): 7 to 9 s each on 8 vCPUs (AMD EPYC).", "rev-vdW-DF2 relaxation of a clean slab (9 atoms): 27 s on 16 vCPUs (AMD EPYC).", "rev-vdW-DF2 relaxation of whole layers, with the search for lower states, in the DFT code, 4 runs (10 to 12 atoms): 96 to 136 s each on 8 vCPUs (AMD EPYC).", "rev-vdW-DF2 relaxation of whole layers from a shifted start, with no symmetry, in the DFT code, 4 runs (10 to 12 atoms): 40 to 88 s each on 8 vCPUs (AMD EPYC, Intel Xeon).", "RPBE relaxation of a bulk metal in the DFT code, 2 runs (1 atoms): 9 to 12 s each on 8 vCPUs (AMD EPYC).", "RPBE relaxation of a clean slab (9 atoms): 18 s on 16 vCPUs (AMD EPYC).", "RPBE relaxation of whole layers, with the search for lower states, in the DFT code, 4 runs (10 to 12 atoms): 127 to 211 s each on 8 vCPUs (AMD EPYC).", "RPBE relaxation of whole layers from a shifted start, with no symmetry, in the DFT code, 4 runs (10 to 12 atoms): 94 to 153 s each on 8 vCPUs (AMD EPYC).", "r²SCAN+rVV10 single point of a clean slab, with the search for lower states, in the DFT code (9 atoms): 184 s on 16 vCPUs (AMD EPYC).", "r²SCAN+rVV10 states of a free atom in the DFT code (1 atoms): 242 s on 8 vCPUs (AMD EPYC).", "PBEsol single point of a clean slab, with the search for lower states, in the DFT code (9 atoms): 96 s on 16 vCPUs (AMD EPYC).", "PBEsol states of a free atom in the DFT code (1 atoms): 30 s on 8 vCPUs (AMD EPYC).", "rev-vdW-DF2 single point of a clean slab, with the search for lower states, in the DFT code (9 atoms): 69 s on 16 vCPUs (AMD EPYC).", "rev-vdW-DF2 states of a free atom in the DFT code (1 atoms): 164 s on 8 vCPUs (AMD EPYC).", "RPBE single point of a clean slab, with the search for lower states, in the DFT code (9 atoms): 121 s on 16 vCPUs (AMD EPYC).", "RPBE states of a free atom in the DFT code (1 atoms): 49 s on 8 vCPUs (AMD EPYC)."]}